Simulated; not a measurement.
{"formula": "RbBaBiO4", "space_group": "I4mm", "property": "effective masses", "method": {"name": "r²SCAN without spin–orbit coupling or phonons, as the bare bands' conductivity masses, averaged over each edge's carriers at 300 K", "program": "The DFT code and BoltzTraP2 26.3.1", "known_error": "We have no test on bands as narrow as its holes', whose masses depend strongly on the functional, and whose real carriers often hop as small polarons, while in our tests the electrons' masses of 12 semiconductors were 8% off HSE06's."}, "notes": ["A carrier's mass is the harmonic mean over directions.", "The distance to the next band is the least at one k-point, among the states within 0.1 eV of the edge.", "Spin–orbit coupling on its heavy atoms can change the masses markedly.", "Coordinates of k are in the reciprocal axes of the conventional cell.", "The remaining notes are on the crystal's structure and ground state.", "The gap in r²SCAN is typically 20 to 30% too narrow, by our tests."], "caution": "Some of these results are doubtful; see the notes after them.", "structure": {"cell": {"a": 4.28, "c": 13.487}, "sites": [["Rb", "2a", 0, 0, 0], ["Ba", "2a", 0, 0, 0.2983], ["Bi", "2a", 0, 0, 0.6454], ["O", "2a", 0, 0, 0.4949], ["O", "2a", 0, 0, 0.7986], ["O", "4b", 0, 0.5, 0.1604]], "relaxed_in": "r²SCAN", "starting_structure": "a guess, made by putting other elements into another crystal's structure, and relaxing or resizing it with learned potentials"}, "values": {"electron_mass_mₑ": 0.75, "electron_masses_by_direction_mₑ": {"in the ab plane": 0.67, "along c": 0.96}, "electron_density_of_states_mass_mₑ": 0.72, "effective_density_of_conduction_states_at_300_K_per_cm3": 1.5e+19, "conduction_bottom_at": "Γ", "distance_to_the_next_conduction_band_eV": 3.91, "hole_mass_mₑ": 4.6, "hole_masses_by_direction_mₑ": {"in the ab plane": 5.2, "along c": 3.8}, "hole_density_of_states_mass_mₑ": 11, "effective_density_of_valence_states_at_300_K_per_cm3": 9e+20, "valence_top_at": "zone-boundary point k = (0.5, 0.5, 0)", "distance_to_the_next_valence_band_eV": 0.04}, "ground_state": {"method": "r²SCAN", "program": "dft", "energy_above_hull_meV_per_atom": 0, "magnetic_order": "none"}, "notes_on_the_results": {"notes": ["HSE06 puts the valence top near k = (0.44, 0, 0), so the holes' masses may differ from these."]}, "run_times": {"this_property": ["r²SCAN single point with band energies, 5 runs (7 atoms, 72 k-points): from 9 s (bands at 3 k-points) to 23 s (bands at 243 k-points) on 4 vCPUs (AMD EPYC), summing to 75 s.", "r²SCAN single point with band energies, 2 runs (7 atoms, 72 k-points, bands at 320 k-points): 8 to 11 s each on 16 vCPUs (AMD EPYC).", "BoltzTraP2, band interpolation and Boltzmann transport (7 atoms, 5 bands, 492 irreducible k-points): 19 s on 4 vCPUs (Intel Xeon).", "Together these used 11 vCPU-minutes."]}}